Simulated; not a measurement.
{"material": "P6₃/mmc Hf(0001) on Fm-3m CaF₂(111)", "family": "metals on semiconductors and insulators", "design": {"substrate": "CaF2", "film": "Hf", "fit": 1}, "method": "One abrupt interface between two stoichiometric slabs in vacuum, at 0 K, with the film strained to the substrate. Each crystal was relaxed beforehand in r²SCAN+rVV10 in VASP. The learned potential PET-MAD ranked its faces and endings, and with D3 chose the arrangement, and but for a ferromagnet set the film's thinning and inner displacements and each slab's far face, which DFT holds as they are. r²SCAN+rVV10 in our DFT code (PAW, 480 eV, dipole correction) relaxed up to 6 Å on each side of the interface, and the same atoms of each slab alone, for up to three pairs of endings. The values are those of the pair with the highest work of separation less what its two cuts cost in the potential. Band edges are those of the unstrained bulk crystals in HSE06, plus any spin–orbit shift from r²SCAN in VASP, lined up by the atoms' potentials in each slab's middle, and followed to the interface along any field there.", "check_against_measurements": {"summary": "The barriers were compared with published measurements on 249 pairs, whatever face was measured and with a pair's two barriers related by its measured gap, and were 0.45 eV off for electrons and 0.53 for holes (root mean square), with the largest misses on wide gaps. Their differences between two substrates under one metal beat predicting none, though for electrons only narrowly without the gaps of over 5 eV, but those between two metals on one substrate didn't: they were 0.44 eV off against 0.38, though 70% of those measured at 0.2 eV or more had the right sign. The works were compared with those of 62 pairs, mostly from liquid drops on ceramics or glass and then raised by 28% (the median by which the solid metals' calculated surface energies exceed their liquids' measured surface tensions), and were 0.76 J/m² too high on average, most of all on nitrides, SiC and diamond, and their differences were worse than predicting none (1.04 against 0.54 J/m²). The dipole is unchecked. Where two metals' barriers were calculated to differ by 0.65 eV or more, the measured difference was typically a third of that, so a ranking of metals is the calculation's, and may not hold in real contacts. The 25 electron barriers that were calculated at 0.6 eV or less, with 1.5 eV or more for holes, were 0.5 eV too low on average. About a fifth of the library was added after this comparison: most of its magnets, ordered alloys and semimetals, every crystal of over 24 atoms, and those with Pr, Nd or a noble gas. Eleven electron barriers with those metals, seven of them Cr's, were then 0.77 eV off, or 0.43 without Cr on BN, which was 2.2 eV too low. Three more were stopped unfinished.", "properties": {"electron barrier": {"bar": "missed, with an error in a change of substrate of 0.63 eV, against a bar of 0.40 and 1.31 for predicting no change", "least_change_taken_as_resolved": "0.65 eV"}, "hole barrier": {"bar": "missed, with an error in a change of substrate of 0.80 eV, against a bar of 0.40 and 1.71 for predicting no change", "least_change_taken_as_resolved": "0.8 eV"}}, "failed": {"a barrier's change between two metals on one substrate": "an error of 0.44 eV, against a bar of 0.40 and 0.38 for predicting no change", "work of separation": "an error in a change of 1.04 J/m², against a bar of 0.45 and 0.54 for predicting no change"}}, "known_limit": "Against measurements of liquid metals on crystals with a gap, this method's works of separation did worse than predicting no change. They are those of ideal, clean faces, and can be many times the measured ones, above all on diamond, SiC and nitrides. Our DFT code often warns that a k-mesh, which is shifted off Γ, lacks the crystal's symmetry. For 107 bulk crystals with that warning, the HSE06 gaps were within 0.1 eV of VASP's. Its effect on the slabs is untested.", "warnings": ["Nothing tests whether the two crystals would react, or whether this interface could be grown. Other faces, endings or oxygen contents can give very different values."], "substrate": {"formula": "CaF2", "space_group": "Fm-3m", "lattice_lengths_A": [5.427, 5.427, 5.427], "face": "(111)", "cells_in_the_ending": 1, "outer_planes_before_relaxing": "F, Ca at 0.8 Å, F at 1.6 Å", "hse06_gap_eV": 9.49, "spin_orbit_coupling_included": false, "bare_ionisation_energy_eV": 9.66, "bare_electron_affinity_eV": 0.16}, "film": {"formula": "Hf", "space_group": "P6_3/mmc", "lattice_lengths_A": [3.183, 3.183, 5.022], "face": "(0001)", "cells_in_the_ending": 1, "outer_planes_before_relaxing": "Hf, Hf at 2.5 Å", "bare_work_function_eV": 4.43}, "fit": "4 cells of Hf(0001) on 3 of CaF₂(111), with [2-1-10] along [1-21], in 38.3 Å² and 74 atoms; the film is strained by +4.4% and +4.4% in the plane and −1.7% along its normal", "values": {"electron_barrier_eV": 2.01, "hole_barrier_eV": 7.48, "work_of_separation_J_per_m2": 0.52, "shortest_distance_across_A": 2.29, "interface_dipole_eV": 2.26}, "standard_errors": {}, "definitions": {"electron_barrier_eV": "The substrate's conduction edge less the Fermi level.", "hole_barrier_eV": "The Fermi level less the substrate's valence edge.", "work_of_separation_J_per_m2": "The energy to part the interface into two relaxed slabs, with the film still strained.", "shortest_distance_across_A": "The shortest distance between an atom of the substrate and one of the film.", "interface_dipole_eV": "How far joining raises the film's levels against the substrate's, from where a common vacuum level puts them."}, "search": ["the learned potential PET-MAD, with D3's dispersion, relaxed 32 placings, and has a work of separation of 1.09 J/m² for this one", "CaF₂ ends, before relaxing and in one cell of its face, in F, Ca at 0.8 Å, F at 1.6 Å", "Hf ends, before relaxing and in one cell of its face, in Hf, Hf at 2.5 Å"], "other_endings": [], "bonding": "shortest distance across 2.29 Å (Hf–F, the film's atom first); contacts within 1.17 times their covalent radii and 0.7 Å of both atoms' shortest: Hf–F 7.8 per nm² at 2.29–2.32 Å, Hf–Ca 2.6 per nm² at 3.34 Å", "structure": {"cell_A": [[0.0, 6.647, 0.0], [-5.756, -3.323, 0.0], [0.0, 0.0, 43.2]], "symbols": "F Ca F F Ca F F Ca F F Ca F F Ca F F Ca F F Ca F F Ca F F Ca F F Ca F F Ca F F Ca F F Ca F F Ca F F Ca F F Ca F F Ca F F Ca F Hf Hf Hf Hf Hf Hf Hf Hf Hf Hf Hf Hf Hf Hf Hf Hf Hf Hf Hf Hf", "substrate_atoms": 54, "positions_from_the_learned_potential_A": [[-3.83, 0.0, 6.84], [-1.92, 1.11, 7.65], [-3.83, 2.22, 8.44], [-1.92, 1.11, 9.98], [-3.84, 2.21, 10.77], [-3.84, -0.0, 11.56], [-3.84, 2.22, 13.13], [-3.84, 0.0, 13.91], [-1.92, 1.11, 14.69], [-3.84, 0.0, 16.26], [-1.92, 1.11, 17.04], [-3.84, 2.22, 17.83], [-1.93, 1.11, 19.45], [-3.84, 2.24, 20.13], [-3.84, 0.01, 20.99], [-3.91, 2.32, 22.65], [-3.82, -0.01, 23.18], [-2.23, 1.16, 24.23], [-5.75, 3.33, 6.84], [-3.84, 4.43, 7.65], [-5.75, -1.11, 8.44], [-3.84, 4.43, 9.98], [-0.0, 2.21, 10.77], [-5.76, 3.32, 11.56], [-5.76, -1.11, 13.13], [0.0, 0.0, 13.91], [-3.84, 4.43, 14.69], [0.0, 0.0, 16.26], [-3.84, 4.43, 17.04], [-5.76, -1.11, 17.83], [-3.83, -2.21, 19.46], [-0.02, 2.2, 20.12], [-0.01, 0.01, 21.03], [-5.75, -1.19, 22.66], [-0.05, 0.0, 23.39], [-3.5, -1.93, 24.41], [-1.91, 3.33, 6.84], [-5.75, 1.11, 7.65], [-1.91, 5.54, 8.44], [-5.76, 1.11, 9.98], [-1.92, -1.11, 10.77], [-1.92, 3.32, 11.56], [-1.92, 5.54, 13.13], [-1.92, 3.32, 13.91], [-5.76, 1.11, 14.69], [-1.92, 3.32, 16.26], [-5.76, 1.11, 17.04], [-1.92, 5.54, 17.83], [-5.75, 1.1, 19.46], [-1.9, 5.53, 20.12], [-1.9, 3.31, 21.05], [-1.84, 5.53, 22.62], [-1.89, 3.32, 23.35], [-5.57, 0.81, 24.33], [-5.6, -0.07, 36.36], [-0.8, 4.92, 34.0], [-5.6, -0.06, 31.47], [-0.85, 4.89, 29.03], [-0.02, 3.33, 26.47], [-5.6, 3.25, 36.36], [-0.8, 1.6, 34.0], [-5.6, 3.26, 31.47], [-0.81, 1.68, 29.04], [-5.65, 3.27, 26.84], [-2.72, 1.59, 36.36], [-3.68, 3.26, 34.0], [-2.72, 1.6, 31.47], [-3.65, 3.22, 29.0], [-2.43, 1.62, 26.42], [-2.72, 4.92, 36.36], [-3.68, -0.06, 34.0], [-2.72, 4.92, 31.47], [-3.67, -0.07, 28.84], [-2.68, 4.72, 26.48]], "relaxed_positions_A": [[-3.83, 0.0, 6.84], [-1.92, 1.11, 7.65], [-3.83, 2.22, 8.44], [-1.92, 1.11, 9.98], [-3.84, 2.21, 10.77], [-3.84, -0.0, 11.56], [-3.84, 2.22, 13.13], [-3.84, 0.0, 13.91], [-1.92, 1.11, 14.69], [-3.84, 0.0, 16.26], [-1.92, 1.11, 17.04], [-3.84, 2.22, 17.83], [-1.93, 1.12, 19.38], [-3.87, 2.21, 20.17], [-3.83, -0.0, 20.97], [-3.96, 2.25, 22.53], [-3.83, -0.0, 23.33], [-2.09, 1.32, 24.15], [-5.75, 3.33, 6.84], [-3.84, 4.43, 7.65], [-5.75, -1.11, 8.44], [-3.84, 4.43, 9.98], [-0.0, 2.21, 10.77], [-5.76, 3.32, 11.56], [-5.76, -1.11, 13.13], [0.0, 0.0, 13.91], [-3.84, 4.43, 14.69], [0.0, 0.0, 16.26], [-3.84, 4.43, 17.04], [-5.76, -1.11, 17.83], [-3.82, -2.21, 19.39], [0.02, 2.19, 20.16], [-0.0, 0.0, 20.9], [-5.71, -1.22, 22.52], [-0.01, 0.01, 23.46], [-3.51, -2.16, 24.2], [-1.91, 3.33, 6.84], [-5.75, 1.11, 7.65], [-1.91, 5.54, 8.44], [-5.76, 1.11, 9.98], [-1.92, -1.11, 10.77], [-1.92, 3.32, 11.56], [-1.92, 5.54, 13.13], [-1.92, 3.32, 13.91], [-5.76, 1.11, 14.69], [-1.92, 3.32, 16.26], [-5.76, 1.11, 17.04], [-1.92, 5.54, 17.83], [-5.76, 1.09, 19.39], [-1.9, 5.56, 20.16], [-1.92, 3.32, 20.93], [-1.82, 5.6, 22.52], [-1.91, 3.32, 23.17], [-5.85, 0.77, 24.22], [-5.7, -0.04, 36.24], [-0.9, 4.95, 33.88], [-5.7, -0.03, 31.35], [-1.01, 4.91, 28.91], [0.2, 3.5, 26.41], [-5.7, 3.28, 36.24], [-0.9, 1.63, 33.88], [-5.7, 3.29, 31.35], [-0.88, 1.74, 28.92], [-5.71, 3.28, 26.8], [-2.82, 1.62, 36.24], [-3.78, 3.29, 33.88], [-2.82, 1.63, 31.35], [-3.7, 3.21, 28.9], [-2.69, 1.37, 26.39], [-2.82, 4.94, 36.24], [-3.78, -0.04, 33.88], [-2.82, 4.95, 31.35], [-3.78, -0.03, 28.92], [-3.09, 4.99, 26.4]], "largest_force_eV_per_A": 0.067}, "run_times": ["structure search with the learned potential PET-MAD and D3 (74 atoms): 84 s on 16 vCPUs (AMD EPYC).", "r²SCAN+rVV10 potentials and edges of a bulk crystal in our DFT code (3 atoms): 9 s on 16 vCPUs (Intel Xeon).", "HSE06 band edges of a bulk crystal in our DFT code (3 atoms): 5 s on 16 vCPUs (Intel Xeon).", "r²SCAN+rVV10 relaxation of a slab in our DFT code, 3 runs (20 to 74 atoms): 41 to 519 s each on 16 vCPUs (AMD EPYC, Intel Xeon).", "r²SCAN+rVV10 single point of a slab in our DFT code, 3 runs (20 to 74 atoms): 37 to 185 s each on 16 vCPUs (AMD EPYC)."]}